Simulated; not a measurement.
{"series": "Pairs of Cu on a site of Zn with a defect on a site of O in wurtzite ZnO, at the charge 0", "what_changes": "the partner", "about": "These values are gathered from the members' own records, and the series may have further members that aren't given here. A pair of members is compared in the methods that have both. The methods disagree on it if two put it in opposite orders, each by more than any stated margin, and it's otherwise too close to tell if one is within that margin. Signs are counted likewise. A percentage is null where the mean size is within the margin. Agreement between methods doesn't show that they're right.", "quantities": [{"quantity": "the relaxation volume, in Å³", "methods_and_checks": ["Plane-wave PAW DFT, from supercells' stresses, with each method on its own lattice. Against measurements, and as a share of their mean size, HSE06 missed the volumes of 12 dopants in Si, Ge, GaAs and diamond by 20% on average, the pressure shifts of 16 levels in Si, Ge, GaAs and InP by 19%, and the traceless dipoles of 6 defects in Si and diamond by 26%, with every clear sign right. Most of those levels' shifts are largely the band's own. No other host was checked, and so no oxide or nitride."], "members": [{"member": "F on a site of O", "HSE06": 5.9, "DD-r²SCAN": 5.2, "HSEsol": 5.1}, {"member": "N on a site of O", "HSE06": 0.2, "DD-r²SCAN": 0.7, "r²SCAN": -0.9}, {"member": "S on a site of O", "HSE06": 11.5, "DD-r²SCAN": 11.3, "r²SCAN": 10.9}], "agreement": {"margin": 0.7, "all methods": {"on_each_member's_sign": {"agree": 2, "disagree": 0, "too_close_to_tell": 1}, "on_each_pair's_order": {"agree": 3, "disagree": 0}}, "DD-r²SCAN against HSE06": {"on_each_member's_sign": {"agree": 2, "disagree": 0, "too_close_to_tell": 1}, "on_each_pair's_order": {"agree": 3, "disagree": 0}, "mean_difference": -0.133, "mean_absolute_difference_as_percent_of_the_mean_size": 8.0, "mean_absolute_difference_in_changes_between_members_as_percent_of_their_mean_size": 10.6}, "r²SCAN against HSE06": {"on_each_member's_sign": {"agree": 1, "disagree": 0, "too_close_to_tell": 1}, "on_each_pair's_order": {"agree": 1, "disagree": 0}, "mean_difference": -0.85, "mean_absolute_difference_as_percent_of_the_mean_size": 14.5, "mean_absolute_difference_in_changes_between_members_as_percent_of_their_mean_size": 4.4}}}]}